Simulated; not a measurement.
{"series": "Ti clusters on hydroxylated monoclinic HfO₂(-111), with 2.3 terminal OH and 2.3 bridging OH per nm²", "what_changes": "the number of atoms", "about": "These values are gathered from the members' own records, and the series may have further members that aren't given here. A pair of members is compared in the methods that have both. The methods disagree on it if two put it in opposite orders, each by more than any stated margin, and it's otherwise too close to tell if one is within that margin. Signs are counted likewise. A percentage is null where the mean size is within the margin. Agreement between methods doesn't show that they're right.", "quantities": [{"quantity": "energy per atom over the bulk metal, in eV", "methods_and_checks": ["Slab DFT in our DFT code, on the lowest flat and heaped clusters that a search with learned potentials and DFT found. Each semilocal method relaxed those, and any hybrid's or VASP's values are single points. A positive binding is a gain. One that breaks or much stretches a bond of the slab counts as reacted, and is used only where no other was found, or where most clusters react. A cluster is heaped if an atom sits on top of others, or stands over 1.2 Å above one and clearly further from the slab, so an upright one counts. Any other is called flat, and can be tilted, puckered or even three-dimensional. Either may be a saddle. This method missed our own marks against measurements. In r²SCAN+rVV10, dimers' binding on metals had a median error of 47% (0.09 eV; always guessing the measured median gives 34%), too strong in 6 of 14, with the right sign in 10 of 11 changes over 0.1 eV. Lone atoms' binding, nearly all on metals, had a median error of 26% (0.53 eV; always guessing the measured median gives 15%), too strong in 21 of 26, with the right sign in 48 of 62 changes over 0.1 eV. Whether the flat cluster of six is the lower gave the observed wetting in 50 of 59 pairs, and wrongly said 'wets' in 9 and 'does not wet' in 0, while guessing that metals alone are wetted gets 50. No nitride, silica or passivated face was among these. The search can miss a form's lowest cluster, and the slab, its mesh or a sheet's cell can be too small. A search of twice the effort from another seed, on 25 random pairs whose surface mostly stays intact, ended over 0.1 eV lower for 8 of 129 structures and as much higher for 1 (by at most 1.2 eV, or 11% of that one's binding against free atoms). It found 6 forms that the first hadn't, and missed 3. With a denser mesh (and a metal one layer thicker) or a wider sheet, the binding per atom of 12 clusters of four against free atoms moved by at most 0.09 eV (2%). Heaped less flat moved by at most 0.11 eV (10% of its mean size), but for one case whose new search missed the lowest heap, by 2.0 eV."], "members": [{"member": "2 atoms", "note": "The surface reacts, and a lower structure may well have been missed.", "r²SCAN+rVV10": 1.74, "PBEsol": 1.87, "rev-vdW-DF2": 1.82}, {"member": "3 atoms", "note": "The surface reacts, and a lower structure may well have been missed.", "r²SCAN+rVV10": 0.77, "PBEsol": 0.86, "rev-vdW-DF2": 0.79}], "agreement": {"margin": 0.04, "all methods": {"on_each_member's_sign": {"agree": 2, "disagree": 0}, "on_each_pair's_order": {"agree": 1, "disagree": 0}}, "PBEsol against r²SCAN+rVV10": {"on_each_member's_sign": {"agree": 2, "disagree": 0}, "on_each_pair's_order": {"agree": 1, "disagree": 0}, "mean_difference": 0.11, "mean_absolute_difference_as_percent_of_the_mean_size": 8.8, "mean_absolute_difference_in_changes_between_members_as_percent_of_their_mean_size": 4.1}, "rev-vdW-DF2 against r²SCAN+rVV10": {"on_each_member's_sign": {"agree": 2, "disagree": 0}, "on_each_pair's_order": {"agree": 1, "disagree": 0}, "mean_difference": 0.05, "mean_absolute_difference_as_percent_of_the_mean_size": 4.0, "mean_absolute_difference_in_changes_between_members_as_percent_of_their_mean_size": 6.2}}}]}